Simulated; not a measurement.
{"material": "I4/mmm Ba₂SnO₄(001) on P-4m2 InGaAs₂(001) [zincblende (100)]", "family": "junctions of semiconductors and insulators", "design": {"substrate": "InGaAs2", "film": "Ba2SnO4", "fit": 1}, "method": "One abrupt interface between two stoichiometric slabs in vacuum, at 0 K, with the film strained to the substrate. Indices are on the axes of each space group's standard setting. Each crystal was relaxed beforehand in r²SCAN+rVV10 in VASP. The learned potential PET-MAD ranked its faces and endings, and with D3 chose the arrangement, and but for magnetic metals and some other magnets set the film's thinning and inner displacements and each slab's far face, which DFT holds as they are. r²SCAN+rVV10 in our DFT code (PAW, 480 eV, dipole correction) relaxed up to 6 Å on each side of the interface, and the same atoms of each slab alone, for up to three pairs of endings. The values are those of the pair with the highest work of separation less the cost of its two cuts, which is the potential's less what the bare slabs gain in DFT. A further search with PET-MAD and D3 then tried InGaAs₂(001) with endings that keep alternate atoms of a plane, as on a chessboard. Its best pair of endings was relaxed in the same way, with its next if that was within 0.5 J/m², unless the potential put them over 1.5 J/m² behind the first search's best. They're ranked against single points of the first search's leading pair on that build, whose relaxed bare film they use where they share it. In that ranking the cuts' costs are from the bare slabs' DFT energies. Any lead of under 0.4 J/m² then counts as a tie, as does one against a further pair that rests on the cost of a slab whose two faces are unlike. Band edges are those of the unstrained bulk crystals in HSE06, plus any spin–orbit shift, lined up by the atoms' potentials in each slab's middle, and followed to the interface along any field there. The spin–orbit shifts of InGaAs₂ and Ba₂SnO₄ are from r²SCAN in VASP.", "check_against_measurements": {"summary": "The valence offsets were compared with published measurements on 103 pairs, whatever face was measured, and the conduction offsets on 40, many of them derived from measured gaps. They were 0.91 and 0.93 eV off (root mean square). Half of the valence offsets were within 0.38 eV, but 19 missed by over 1 eV, and the worst by 3.9 eV. Sorted afterwards, those with a face that is said to be made neutral by a partly filled plane, or with a warning of a field, did no better than predicting no change, and those with a gap of over 6 eV were about 1.2 eV off. The work and the dipole are unchecked. About a fifth of the library was added after this comparison: most of its magnets, ordered alloys and semimetals, every crystal of over 24 atoms, and those with Pr, Nd or a noble gas.", "properties": {"valence offset": {"bar": "missed, with a mean error in a change of 0.92 eV, against a bar of 0.35 and 1.76 for predicting no change", "least_change_taken_as_resolved": "0.95 eV"}, "conduction offset": {"bar": "missed, with a mean error in a change of 0.70 eV, against a bar of 0.35 and 1.42 for predicting no change", "least_change_taken_as_resolved": "0.95 eV"}}}, "known_limit": "Our DFT code often warns that a k-mesh, which is shifted off Γ, lacks the crystal's symmetry. For 107 bulk crystals with that warning, the HSE06 gaps were within 0.1 eV of VASP's. Its effect on the slabs is untested.", "warnings": ["Under this face, InGaAs₂'s ordered cell has planes with unlike shares of In and Ga, where a random alloy's are alike. So its bare levels and the values belong to this ordering and ending, and needn't be the alloy's.", "InGaAs₂ is a small ordered cell, which stands for a crystal whose mixed atoms are usually disordered. Its gap and band edges may differ from a random one's by a few tenths of an eV.", "Nothing tests how far the two crystals would react in time, or whether this interface could be grown. Other faces, endings or oxygen contents can give very different values."], "caution": "Some of these results are doubtful; see the notes after them.", "substrate": {"formula": "InGaAs2", "space_group": "P-4m2", "lattice_lengths_A": [4.129, 4.129, 5.929], "face": "(001)", "cells_in_the_ending": 2, "outer_planes_before_relaxing": "Ga, As₂ at 1.4 Å, In₂ at 3.0 Å", "on_the_relaxed_bare_face": "each element's outermost atom lies at a depth of 0.0 Å for Ga, 0.0 Å for As and 1.7 Å for In", "hse06_gap_eV": 0.56, "r2scan_rvv10_gap_without_spin_orbit_coupling_eV": 0.33, "spin_orbit_coupling_included": true, "bare_ionisation_energy_eV": 4.89, "bare_electron_affinity_eV": 4.33}, "film": {"formula": "Ba2SnO4", "space_group": "I4/mmm", "lattice_lengths_A": [4.144, 4.144, 13.277], "face": "(001)", "cells_in_the_ending": 1, "outer_planes_before_relaxing": "BaO, SnO₂ at 2.1 Å", "on_the_relaxed_bare_face": "each element's outermost atom lies at a depth of 0.0 Å for O, 0.1 Å for Ba and 2.0 Å for Sn", "note": "The lattice lengths are the unstrained crystal's, and the bare levels the strained film's.", "hse06_gap_eV": 4.42, "r2scan_rvv10_gap_without_spin_orbit_coupling_eV": 3.47, "spin_orbit_coupling_included": true, "bare_ionisation_energy_eV": 4.83, "bare_electron_affinity_eV": 0.42}, "fit": "2 cells of Ba₂SnO₄(001) on 2 of InGaAs₂(001), with [110] along [110], in 34.1 Å² and 74 atoms; the film is strained by −0.4% and −0.4% in the plane and +0.5% along its normal", "values": {"valence_offset_eV": -2.95, "conduction_offset_eV": 0.91, "work_of_separation_J_per_m2": 1.0, "shortest_distance_across_A": 1.92, "interface_dipole_eV": -3.0, "alignment": "straddling (type I), with the lower conduction edge in InGaAs₂ and the higher valence edge in InGaAs₂"}, "standard_errors": {"work_of_separation_J_per_m2": 0.05, "valence_offset_eV": 0.1, "conduction_offset_eV": 0.1, "interface_dipole_eV": 0.28, "shortest_distance_across_A": 0.13}, "definitions": {"valence_offset_eV": "The film's valence edge less the substrate's.", "conduction_offset_eV": "The film's conduction edge less the substrate's.", "work_of_separation_J_per_m2": "The energy to part the interface into two relaxed slabs, with the film still strained.", "shortest_distance_across_A": "The shortest distance between an atom of the substrate and one of the film.", "interface_dipole_eV": "How far joining raises the film's levels against the substrate's, from where a common vacuum level puts them.", "standard_errors": "Rough allowances for tied endings, a field in a slab, charge in r²SCAN's bands or a semimetal's gap on the k-mesh. They aren't statistical, and leave out the method's own error."}, "search": ["the learned potential PET-MAD, with D3's dispersion, relaxed 32 placings of 2 pairs of endings in its first search and 32 more in its further one, and has a work of separation of 1.09 J/m² for the reported placing", "InGaAs₂(001) is made neutral by a partly filled outer plane, and ends, before relaxing and in 2 cells of its face, in Ga, As₂ at 1.4 Å, In₂ at 3.0 Å", "Ba₂SnO₄ ends, before relaxing and in one cell of its face, in BaO, SnO₂ at 2.1 Å", "InGaAs₂'s indices are on its ordered cell's axes, and its (001) is the (100) face of its parent zincblende"], "other_endings": null, "bonding": "shortest distance across 1.92 Å (O–Ga, the film's atom first); contacts within 1.17 times their covalent radii and 0.7 Å of both atoms' shortest: O–Ga 2.9 per nm² at 1.92 Å, Ba–As 11.7 per nm² at 3.50–3.51 Å", "structure": {"cell_A": [[4.129, 4.129, 0.0], [-4.129, 4.129, 0.0], [0.0, 0.0, 56.0]], "symbols": "Ga As As In In As As Ga Ga As As In In As As Ga Ga As As In In As As Ga Ga As As In In As As Ga O Ba Sn O O Ba O O Ba Sn O O Ba O O Ba Sn O O Ba O O Ba Sn O O Ba O O Ba Sn O O Ba O O Ba Sn O O Ba O", "substrate_atoms": 32, "positions_from_the_learned_potential_A": [[-2.06, 6.19, 7.3], [2.06, 4.36, 7.34], [-2.07, 3.89, 7.34], [-0.0, 8.25, 9.02], [-0.0, 4.12, 9.03], [0.0, 6.19, 10.65], [-0.0, 2.06, 10.65], [2.06, 2.06, 12.0], [-2.06, 2.06, 12.0], [2.06, 4.13, 13.36], [-2.06, 4.13, 13.36], [0.0, 0.0, 14.96], [0.0, 4.13, 14.96], [0.0, 6.19, 16.56], [0.0, 2.06, 16.56], [2.06, 2.06, 17.93], [-2.06, 2.06, 17.93], [2.06, 4.13, 19.29], [-2.06, 4.13, 19.29], [0.0, 0.0, 20.89], [0.0, 4.13, 20.89], [0.0, 6.19, 22.49], [0.0, 2.06, 22.49], [2.06, 2.06, 23.86], [-2.06, 2.06, 23.86], [2.07, 4.13, 25.2], [-2.06, 4.13, 25.21], [-0.0, 0.0, 26.82], [0.0, 4.13, 26.82], [-0.21, 6.2, 28.45], [0.2, 2.07, 28.45], [2.06, 6.2, 29.2], [2.06, 2.08, 48.7], [-0.0, 4.14, 48.6], [2.06, 2.07, 46.65], [-2.07, 4.14, 46.65], [-0.0, 6.2, 46.65], [-0.01, 4.14, 44.7], [2.06, 2.08, 44.58], [-0.0, 4.14, 42.07], [2.06, 2.07, 41.95], [-0.0, 4.14, 40.0], [-0.0, 6.2, 39.99], [-2.07, 4.14, 40.0], [2.06, 2.07, 38.04], [-0.0, 4.14, 37.92], [2.06, 2.07, 35.36], [-0.01, 4.14, 35.29], [2.06, 2.07, 33.31], [-2.08, 4.1, 33.29], [0.03, 6.19, 33.31], [0.0, 4.13, 31.31], [2.05, 2.08, 31.34], [-2.07, 2.08, 48.7], [-0.0, 0.01, 48.6], [-2.07, 2.07, 46.65], [2.06, 4.14, 46.65], [-0.0, 2.07, 46.65], [-0.01, 0.01, 44.7], [-2.07, 2.08, 44.58], [-0.0, 0.01, 42.07], [-2.07, 2.07, 41.95], [-0.0, 0.01, 40.0], [-0.0, 2.07, 39.99], [2.06, 4.14, 40.0], [-2.07, 2.07, 38.04], [-0.0, 0.01, 37.92], [-2.07, 2.08, 35.44], [-0.0, 0.01, 35.29], [-2.07, 2.07, 33.39], [2.07, 4.17, 33.29], [-0.04, 2.08, 33.31], [0.0, 0.01, 31.31], [-2.06, 2.07, 31.07]], "relaxed_positions_A": [[-2.06, 6.19, 7.3], [2.06, 4.36, 7.34], [-2.07, 3.89, 7.34], [-0.0, 8.25, 9.02], [-0.0, 4.12, 9.03], [0.0, 6.19, 10.65], [-0.0, 2.06, 10.65], [2.06, 2.06, 12.0], [-2.06, 2.06, 12.0], [2.06, 4.13, 13.36], [-2.06, 4.13, 13.36], [0.0, 0.0, 14.96], [0.0, 4.13, 14.96], [0.0, 6.19, 16.56], [0.0, 2.06, 16.56], [2.06, 2.06, 17.93], [-2.06, 2.06, 17.93], [2.06, 4.13, 19.29], [-2.06, 4.13, 19.29], [0.0, 0.0, 20.89], [0.0, 4.13, 20.89], [0.0, 6.19, 22.49], [0.0, 2.06, 22.49], [2.06, 2.06, 23.86], [-2.06, 2.06, 23.86], [2.06, 4.13, 25.21], [-2.06, 4.13, 25.21], [-0.0, 0.0, 26.81], [-0.0, 4.13, 26.81], [-0.2, 6.19, 28.47], [0.2, 2.07, 28.47], [2.06, 6.2, 29.2], [2.06, 2.07, 48.68], [-0.0, 4.13, 48.59], [2.06, 2.07, 46.64], [-2.07, 4.14, 46.64], [-0.0, 6.2, 46.64], [-0.01, 4.13, 44.69], [2.06, 2.08, 44.56], [-0.0, 4.13, 42.06], [2.06, 2.07, 41.94], [-0.0, 4.13, 39.98], [-0.0, 6.2, 39.98], [-2.07, 4.13, 39.98], [2.06, 2.07, 38.02], [-0.0, 4.13, 37.9], [2.06, 2.07, 35.36], [-0.0, 4.13, 35.27], [2.06, 2.07, 33.31], [-2.07, 4.1, 33.29], [0.03, 6.2, 33.32], [-0.0, 4.13, 31.3], [2.06, 2.07, 31.35], [-2.07, 2.07, 48.68], [-0.0, 0.01, 48.59], [-2.07, 2.07, 46.64], [2.06, 4.14, 46.64], [-0.0, 2.07, 46.64], [-0.01, 0.01, 44.69], [-2.07, 2.08, 44.56], [-0.0, 0.01, 42.06], [-2.07, 2.07, 41.94], [-0.0, 0.01, 39.98], [-0.0, 2.07, 39.98], [2.06, 4.13, 39.98], [-2.07, 2.07, 38.02], [-0.0, 0.01, 37.9], [-2.07, 2.07, 35.43], [-0.0, 0.01, 35.27], [-2.07, 2.07, 33.36], [2.06, 4.17, 33.29], [-0.03, 2.07, 33.32], [-0.0, 0.01, 31.3], [-2.06, 2.07, 31.12]], "largest_force_eV_per_A": 0.054}, "notes_on_the_results": {"warnings": ["InGaAs₂'s bare levels, and so the dipole, are those of its partly filled plane, and may be far from a real surface's. So may the line-up, where the crystals hardly bond.", "Alone, the slab of InGaAs₂ has rearranged, moving an atom of Ga by 1.2 Å. Its bare levels are that slab's, and the work is measured against it.", "Another arrangement ties with the reported one, so its values could have come first."], "why_null": "Values of other_endings that aren't known to be sound are left out."}, "run_times": ["structure search with the learned potential PET-MAD and D3 (74 atoms): 123 s on 16 vCPUs (AMD EPYC).", "r²SCAN+rVV10 potentials and edges of a bulk crystal in our DFT code, 2 runs (4 to 7 atoms): 5 to 6 s each on 16 vCPUs (AMD EPYC).", "HSE06 band edges of a bulk crystal in our DFT code, 2 runs (4 to 7 atoms): 7 to 8 s each on 16 vCPUs (AMD EPYC, Intel Xeon).", "r²SCAN+rVV10 relaxation of a slab in our DFT code, 5 runs (32 to 74 atoms): 56 to 604 s each on 16 vCPUs (AMD EPYC, Intel Xeon).", "r²SCAN+rVV10 single point of a slab in our DFT code, 5 runs (32 to 74 atoms): 23 to 174 s each on 16 vCPUs (AMD EPYC, Intel Xeon).", "structure search with the learned potential PET-MAD and D3 (74 atoms): 204 s on 16 vCPUs (AMD EPYC).", "r²SCAN+rVV10 single point of a slab in our DFT code, 3 runs (74 atoms): 93 to 270 s each on 16 vCPUs (AMD EPYC, Intel Xeon).", "r²SCAN+rVV10 single point of a slab in our DFT code, 4 runs (32 to 42 atoms): 20 to 92 s each on 8 vCPUs (AMD EPYC, Intel Xeon).", "potentials and band edges of a bulk crystal in our DFT code, in r²SCAN+rVV10, 2 runs (4 to 7 atoms): 7 to 8 s each on 16 vCPUs (Intel Xeon).", "r²SCAN+rVV10 relaxation of a slab in our DFT code, 2 runs (74 atoms): 465 to 811 s each on 16 vCPUs (Intel Xeon).", "r²SCAN+rVV10 relaxation of a slab in our DFT code, 2 runs (32 atoms): 105 to 305 s each on 8 vCPUs (Intel Xeon).", "energies of bare slabs, with their faces cut and relaxed, in the learned potential PET-MAD with D3, 2 runs (32 atoms): 24 to 30 s each on 4 vCPUs (AMD EPYC).", "HSE06 band edges of InGaAs₂, at listed points and over the zone, in our DFT code (4 atoms): 11 s on 16 vCPUs (Intel Xeon).", "HSE06 band edges of Ba₂SnO₄, at listed points and over the zone, in our DFT code (7 atoms): 9 s on 16 vCPUs (AMD EPYC)."]}